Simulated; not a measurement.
{"material": "Fd-3m PrMg₂(111) on R-3m La₂GeI₂(0001)", "family": "metals on semiconductors and insulators", "design": {"substrate": "La2GeI2", "film": "PrMg2", "fit": 1}, "method": "One abrupt interface between two stoichiometric slabs in vacuum, at 0 K, with the film strained to the substrate. Indices are on the axes of each space group's standard setting. Each crystal was relaxed beforehand in r²SCAN+rVV10 in VASP. The learned potential PET-MAD ranked its faces and endings, and with D3 chose the arrangement, and but for magnetic metals and some other magnets set the film's thinning and inner displacements and each slab's far face, which DFT holds as they are. r²SCAN+rVV10 in our DFT code (PAW, 480 eV, dipole correction) relaxed up to 6 Å on each side of the interface, and the same atoms of each slab alone, for up to three pairs of endings. The values are those of the pair with the highest work of separation less the cost of its two cuts, which is the potential's less what the bare slabs gain in DFT. Band edges are those of the unstrained bulk crystals in HSE06, plus any spin–orbit shift from r²SCAN in VASP, lined up by the atoms' potentials in each slab's middle, and followed to the interface along any field there.", "check_against_measurements": {"summary": "The barriers were compared with published measurements on 249 pairs, whatever face was measured and with a pair's two barriers related by its measured gap, and were 0.45 eV off for electrons and 0.53 for holes (root mean square), with the largest misses on wide gaps. Their differences between two substrates under one metal beat predicting none, though for electrons only narrowly without the gaps of over 5 eV, but those between two metals on one substrate didn't: they were 0.44 eV off against 0.38, though 70% of those measured at 0.2 eV or more had the right sign. The works were compared with those of 62 pairs, mostly from liquid drops on ceramics or glass and then raised by 28% (the median by which the solid metals' calculated surface energies exceed their liquids' measured surface tensions), and were 0.76 J/m² too high on average, most of all on nitrides, SiC and diamond, and their differences were worse than predicting none (1.04 against 0.54 J/m²). The dipole is unchecked. Where two metals' barriers were calculated to differ by 0.65 eV or more, the measured difference was typically a third of that, so a ranking of metals is the calculation's, and may not hold in real contacts. The 25 electron barriers that were calculated at 0.6 eV or less, with 1.5 eV or more for holes, were 0.5 eV too low on average. About a fifth of the library was added after this comparison: most of its magnets, ordered alloys and semimetals, every crystal of over 24 atoms, and those with Pr, Nd or a noble gas. Eleven electron barriers with those metals, seven of them Cr's, were then 0.77 eV off, or 0.43 without Cr on BN, which was 2.2 eV too low. Three more were stopped unfinished.", "properties": {"electron barrier": {"bar": "missed, with an error in a change of substrate of 0.63 eV, against a bar of 0.40 and 1.31 for predicting no change", "least_change_taken_as_resolved": "0.65 eV"}, "hole barrier": {"bar": "missed, with an error in a change of substrate of 0.80 eV, against a bar of 0.40 and 1.71 for predicting no change", "least_change_taken_as_resolved": "0.8 eV"}}, "failed": {"a barrier's change between two metals on one substrate": "an error of 0.44 eV, against a bar of 0.40 and 0.38 for predicting no change", "work of separation": "an error in a change of 1.04 J/m², against a bar of 0.45 and 0.54 for predicting no change"}}, "known_limit": "Against measurements of liquid metals on crystals with a gap, this method's works of separation did worse than predicting no change. They are those of ideal, clean faces, and can be many times the measured ones, above all on diamond, SiC and nitrides. Our DFT code often warns that a k-mesh, which is shifted off Γ, lacks the crystal's symmetry. For 107 bulk crystals with that warning, the HSE06 gaps were within 0.1 eV of VASP's. Its effect on the slabs is untested.", "warnings": ["The 4f electrons of Pr are held in the core, as for a trivalent atom, by pslibrary's PAW files with an added f projector that was set by agreement with VASP.", "Nothing tests how far the two crystals would react in time, or whether this interface could be grown. Other faces, endings or oxygen contents can give very different values."], "caution": "Some of these results are doubtful; see the notes after them.", "substrate": {"formula": "La2GeI2", "space_group": "R-3m", "lattice_lengths_A": [4.477, 4.477, 32.445], "face": "(0001)", "cells_in_the_ending": 1, "outer_planes_before_relaxing": "I, La at 2.1 Å", "on_the_relaxed_bare_face": "each element's outermost atom lies at a depth of 0.0 Å for I, 2.1 Å for La and 3.8 Å for Ge", "hse06_gap_eV": 0.64, "r2scan_rvv10_gap_without_spin_orbit_coupling_eV": 0.61, "spin_orbit_coupling_included": true, "bare_ionisation_energy_eV": 5.1, "bare_electron_affinity_eV": 4.47}, "film": {"formula": "PrMg2", "space_group": "Fd-3m", "lattice_lengths_A": [8.689, 8.689, 8.689], "face": "(111)", "cells_in_the_ending": 1, "outer_planes_before_relaxing": "Pr, Mg at 0.6 Å, Pr at 1.3 Å", "on_the_relaxed_bare_face": "each element's outermost atom lies at a depth of 0.0 Å for Pr and 0.4 Å for Mg", "note": "The lattice lengths are the unstrained crystal's, and the bare levels the strained film's.", "bare_work_function_eV": 3.27}, "fit": "4 cells of PrMg₂(111) on 7 of La₂GeI₂(0001), with [1-10] along [41-50], in 121.5 Å² and 177 atoms; the film is strained by −3.6% and −3.6% in the plane and +2.9% along its normal", "values": {"electron_barrier_eV": -0.11, "hole_barrier_eV": 0.75, "work_of_separation_J_per_m2": 0.55, "shortest_distance_across_A": 3.18, "interface_dipole_eV": -1.08}, "standard_errors": {"electron_barrier_eV": 0.2, "hole_barrier_eV": 0.2, "interface_dipole_eV": 0.2}, "definitions": {"electron_barrier_eV": "The substrate's conduction edge less the Fermi level.", "hole_barrier_eV": "The Fermi level less the substrate's valence edge.", "work_of_separation_J_per_m2": "The energy to part the interface into two relaxed slabs, with the film still strained.", "shortest_distance_across_A": "The shortest distance between an atom of the substrate and one of the film.", "interface_dipole_eV": "How far joining raises the film's levels against the substrate's, from where a common vacuum level puts them.", "standard_errors": "Rough allowances for tied endings, a field in a slab, charge in r²SCAN's bands or a semimetal's gap on the k-mesh. They aren't statistical, and leave out the method's own error."}, "search": ["the learned potential PET-MAD, with D3's dispersion, relaxed 32 placings of 2 pairs of endings, and has a work of separation of 0.62 J/m² for this one", "La₂GeI₂ ends, before relaxing and in one cell of its face, in I, La at 2.1 Å", "PrMg₂ ends, before relaxing and in one cell of its face, in Pr, Mg at 0.6 Å, Pr at 1.3 Å", "the potential has no spin, and was given La in place of Pr"], "other_endings": ["in the same DFT with PrMg₂ ending in Mg₃, Pr at 1.9 Å, Mg at 2.5 Å, which ranks 0.29 J/m² behind: electron barrier −0.04 eV, hole barrier 0.68 eV, dipole −0.51 eV and work of separation 0.26 J/m², with a bare work function of 3.92 eV for PrMg₂ and Mg–I nearest across (its joined cell's furthest atom, of Pr, moved 0.24 Å; less sure, for charge in r²SCAN's own bands and a negative barrier)"], "bonding": "shortest distance across 3.18 Å (Pr–I, the film's atom first); contacts within 1.17 times their covalent radii and 0.7 Å of both atoms' shortest: Pr–I 7.4 per nm² at 3.18–3.92 Å", "structure": {"cell_A": [[-2.239, 11.632, 0.0], [-8.954, -7.755, 0.0], [0.0, 0.0, 60.48]], "symbols": "I La Ge La I I La Ge La I I La Ge La I I La Ge La I I La Ge La I I La Ge La I I La Ge La I I La Ge La I I La Ge La I I La Ge La I I La Ge La I I La Ge La I I La Ge La I I La Ge La I I La Ge La I I La Ge La I I La Ge La I I La Ge La I I La Ge La I I La Ge La I I La Ge La I Mg Mg Mg Pr Mg Pr Mg Mg Mg Pr Mg Pr Mg Mg Mg Pr Mg Pr Mg Mg Mg Pr Mg Pr Mg Mg Mg Pr Mg Pr Mg Mg Mg Pr Mg Pr Mg Mg Mg Pr Mg Pr Mg Mg Mg Pr Mg Pr Mg Mg Mg Pr Mg Pr Mg Mg Mg Pr Mg Pr Mg Mg Mg Pr Mg Pr Mg Mg Mg Pr Mg Pr", "substrate_atoms": 105, "positions_from_the_learned_potential_A": [[-4.48, 0.01, 7.73], [-4.48, -2.58, 9.81], [-6.72, -1.29, 11.48], [-4.48, -0.0, 13.17], [-4.48, -2.58, 15.23], [-6.72, -1.29, 18.57], [-6.72, -3.88, 20.63], [-4.48, -2.58, 22.31], [-6.72, -1.29, 23.98], [-6.72, -3.88, 26.04], [-4.48, -2.58, 29.38], [-6.72, -1.29, 31.45], [-6.72, -3.88, 33.16], [-4.44, -2.58, 34.67], [-6.61, -1.44, 36.82], [-6.72, 3.88, 7.73], [-6.72, 1.29, 9.81], [-8.96, 2.59, 11.48], [-6.72, 3.88, 13.17], [-6.72, 1.29, 15.23], [-8.95, 2.58, 18.57], [-8.95, 0.0, 20.63], [-6.72, 1.29, 22.31], [-8.95, 2.58, 23.98], [-8.95, 0.0, 26.04], [-6.72, 1.29, 29.38], [-8.95, 2.58, 31.45], [-8.97, -0.02, 33.16], [-6.73, 1.26, 34.67], [-8.76, 2.57, 37.02], [-2.24, 3.88, 7.73], [-2.24, 1.29, 9.81], [-4.48, 2.59, 11.48], [-2.24, 3.88, 13.17], [-2.24, 1.29, 15.23], [-4.48, 2.58, 18.57], [-4.48, 0.0, 20.63], [-2.24, 1.29, 22.31], [-4.48, 2.58, 23.98], [-4.48, 0.0, 26.04], [-2.24, 1.29, 29.38], [-4.48, 2.58, 31.45], [-4.48, -0.0, 33.12], [-2.26, 1.32, 34.67], [-4.65, 2.56, 36.8], [-4.48, 7.76, 7.73], [-4.48, 5.17, 9.81], [-6.72, 6.47, 11.48], [-4.48, 7.75, 13.17], [-4.48, 5.17, 15.23], [-6.72, 6.46, 18.57], [-6.72, 3.88, 20.63], [-4.48, 5.17, 22.31], [-6.72, 6.46, 23.98], [-6.72, 3.88, 26.04], [-4.48, 5.17, 29.38], [-6.72, 6.46, 31.45], [-6.72, 3.89, 33.16], [-4.49, 5.19, 34.74], [-6.81, 6.64, 37.04], [-6.72, -3.87, 7.73], [-8.96, 5.17, 9.81], [-8.96, -5.17, 11.48], [-6.72, -3.88, 13.17], [-8.95, 5.17, 15.23], [-8.95, -5.17, 18.57], [-11.19, 3.88, 20.63], [-8.95, 5.17, 22.31], [-8.95, -5.17, 23.98], [-11.19, 3.88, 26.04], [-8.95, 5.17, 29.38], [-8.95, -5.17, 31.45], [-11.18, 3.87, 33.16], [-8.95, 5.17, 34.72], [-9.04, -5.34, 37.0], [-8.96, 0.01, 7.73], [-8.96, -2.58, 9.81], [-2.24, 6.47, 11.48], [-8.95, -0.0, 13.17], [-8.95, -2.58, 15.23], [-2.24, 6.46, 18.57], [-2.24, 3.88, 20.63], [-8.95, -2.58, 22.31], [-2.24, 6.46, 23.98], [-2.24, 3.88, 26.04], [-8.95, -2.58, 29.38], [-2.24, 6.46, 31.45], [-2.25, 3.9, 33.16], [-8.97, -2.6, 34.74], [-2.24, 6.46, 37.04], [-8.96, -7.75, 7.73], [-2.24, 9.05, 9.81], [-2.24, -1.29, 11.48], [-0.0, -0.0, 13.17], [-2.24, 9.05, 15.23], [-2.24, -1.29, 18.57], [-4.48, 7.75, 20.63], [-2.24, 9.05, 22.31], [-2.24, -1.29, 23.98], [-4.48, 7.75, 26.04], [-2.24, 9.05, 29.38], [-2.24, -1.29, 31.45], [-4.45, 7.75, 33.16], [-2.22, 9.05, 34.74], [-2.16, -1.13, 36.83], [-6.79, 7.07, 52.74], [-7.33, -3.59, 52.75], [-5.1, -1.67, 52.75], [-7.9, -0.69, 50.81], [-5.65, -3.27, 50.21], [-9.01, -3.91, 49.67], [-6.77, -1.97, 47.65], [-9.57, -1.01, 47.66], [-6.21, -4.88, 47.65], [-9.01, -3.91, 45.65], [-7.89, -0.68, 45.07], [-5.65, -3.27, 44.48], [-9.02, 0.67, 42.53], [-6.21, -0.32, 42.46], [-8.41, -2.25, 42.53], [-5.46, -3.27, 40.17], [-4.53, -0.04, 39.97], [-8.06, -0.45, 39.51], [-5.67, 1.26, 52.74], [-8.45, 2.22, 52.75], [-6.22, 4.15, 52.75], [-9.02, 5.13, 50.81], [-6.77, 2.55, 50.21], [-10.13, 1.9, 49.67], [-7.89, 3.84, 47.65], [-8.45, -6.82, 47.66], [-7.33, 0.93, 47.65], [-10.13, 1.9, 45.65], [-9.01, 5.13, 45.07], [-6.77, 2.56, 44.48], [-7.82, -5.17, 42.45], [-7.32, 5.39, 42.46], [-9.62, 3.56, 42.46], [-6.87, 2.4, 40.17], [-5.61, 5.54, 40.05], [-9.0, 5.15, 39.34], [-2.31, 10.95, 52.74], [-2.85, 0.28, 52.75], [-0.62, 2.21, 52.75], [-3.42, 3.19, 50.81], [-1.18, 0.61, 50.21], [-4.53, -0.03, 49.67], [-2.29, 1.9, 47.65], [-5.09, 2.87, 47.66], [-1.73, -1.01, 47.65], [-4.53, -0.04, 45.65], [-3.41, 3.19, 45.07], [-1.16, 0.61, 44.48], [-4.5, 4.44, 42.55], [-1.66, 3.51, 42.54], [-3.92, 1.56, 42.47], [-1.26, 0.78, 40.16], [-8.84, -3.76, 40.04], [-3.14, 3.21, 39.54], [-1.19, 5.14, 52.74], [-3.97, 6.1, 52.75], [-1.74, 8.02, 52.75], [-4.54, 9.01, 50.81], [-2.29, 6.42, 50.21], [-5.65, 5.78, 49.67], [-3.41, 7.72, 47.65], [-3.97, -2.94, 47.66], [-2.85, 4.81, 47.65], [-5.65, 5.78, 45.65], [-4.53, 9.01, 45.07], [-2.28, 6.43, 44.5], [-3.43, -1.36, 42.46], [-2.9, 9.33, 42.54], [-5.12, 7.34, 42.54], [-2.29, 6.44, 40.43], [-10.35, 1.99, 40.04], [-4.64, 8.73, 39.5]], "relaxed_positions_A": [[-4.48, 0.01, 7.73], [-4.48, -2.58, 9.81], [-6.72, -1.29, 11.48], [-4.48, 0.0, 13.17], [-4.48, -2.58, 15.23], [-6.72, -1.29, 18.57], [-6.72, -3.88, 20.63], [-4.48, -2.58, 22.31], [-6.72, -1.29, 23.98], [-6.72, -3.88, 26.04], [-4.48, -2.58, 29.38], [-6.72, -1.29, 31.45], [-6.72, -3.88, 33.15], [-4.46, -2.59, 34.7], [-6.65, -1.37, 36.83], [-6.72, 3.88, 7.73], [-6.72, 1.29, 9.81], [-8.96, 2.59, 11.48], [-6.72, 3.88, 13.17], [-6.72, 1.29, 15.23], [-8.95, 2.58, 18.57], [-8.95, 0.0, 20.63], [-6.72, 1.29, 22.31], [-8.95, 2.58, 23.98], [-8.95, 0.0, 26.04], [-6.72, 1.29, 29.38], [-8.95, 2.58, 31.45], [-8.97, -0.03, 33.16], [-6.73, 1.28, 34.69], [-8.79, 2.62, 37.06], [-2.24, 3.88, 7.73], [-2.24, 1.29, 9.81], [-4.48, 2.59, 11.48], [-2.24, 3.88, 13.17], [-2.24, 1.29, 15.23], [-4.48, 2.58, 18.57], [-4.48, 0.0, 20.63], [-2.24, 1.29, 22.31], [-4.48, 2.58, 23.98], [-4.48, 0.0, 26.04], [-2.24, 1.29, 29.38], [-4.48, 2.58, 31.45], [-4.48, -0.0, 33.13], [-2.24, 1.31, 34.69], [-4.59, 2.56, 36.81], [-4.48, 7.76, 7.73], [-4.48, 5.17, 9.81], [-6.72, 6.47, 11.48], [-4.48, 7.75, 13.17], [-4.48, 5.17, 15.23], [-6.72, 6.46, 18.57], [-6.72, 3.88, 20.63], [-4.48, 5.17, 22.31], [-6.72, 6.46, 23.98], [-6.72, 3.88, 26.04], [-4.48, 5.17, 29.38], [-6.72, 6.46, 31.45], [-6.71, 3.89, 33.15], [-4.49, 5.2, 34.75], [-6.86, 6.59, 37.07], [-6.72, -3.87, 7.73], [-8.96, 5.17, 9.81], [-8.96, -5.17, 11.48], [-6.72, -3.88, 13.17], [-8.95, 5.17, 15.23], [-8.95, -5.17, 18.57], [-11.19, 3.88, 20.63], [-8.95, 5.17, 22.31], [-8.95, -5.17, 23.98], [-11.19, 3.88, 26.04], [-8.95, 5.17, 29.38], [-8.95, -5.17, 31.45], [-11.18, 3.87, 33.15], [-8.96, 5.17, 34.74], [-8.98, -5.33, 37.02], [-8.96, 0.01, 7.73], [-8.96, -2.58, 9.81], [-2.24, 6.47, 11.48], [-8.95, 0.0, 13.17], [-8.95, -2.58, 15.23], [-2.24, 6.46, 18.57], [-2.24, 3.88, 20.63], [-8.95, -2.58, 22.31], [-2.24, 6.46, 23.98], [-2.24, 3.88, 26.04], [-8.95, -2.58, 29.38], [-2.24, 6.46, 31.45], [-2.26, 3.9, 33.16], [-8.97, -2.61, 34.75], [-2.24, 6.47, 37.07], [-8.96, -7.75, 7.73], [-2.24, 9.05, 9.81], [-2.24, -1.29, 11.48], [0.0, 0.0, 13.17], [-2.24, 9.05, 15.23], [-2.24, -1.29, 18.57], [-4.48, 7.75, 20.63], [-2.24, 9.05, 22.31], [-2.24, -1.29, 23.98], [-4.48, 7.75, 26.04], [-2.24, 9.05, 29.38], [-2.24, -1.29, 31.45], [-4.45, 7.76, 33.16], [-2.21, 9.05, 34.75], [-2.2, -1.17, 36.85], [-6.79, 7.11, 52.79], [-7.33, -3.56, 52.79], [-5.11, -1.63, 52.79], [-7.91, -0.65, 50.85], [-5.66, -3.24, 50.25], [-9.01, -3.88, 49.71], [-6.77, -1.94, 47.7], [-9.57, -0.97, 47.7], [-6.22, -4.85, 47.7], [-9.01, -3.88, 45.7], [-7.9, -0.65, 45.11], [-5.66, -3.23, 44.5], [-9.03, 0.63, 42.56], [-6.23, -0.35, 42.53], [-8.45, -2.28, 42.57], [-5.66, -3.25, 40.4], [-4.56, -0.05, 39.98], [-8.0, -0.69, 39.65], [-5.68, 1.29, 52.79], [-8.45, 2.26, 52.79], [-6.23, 4.18, 52.79], [-9.03, 5.16, 50.85], [-6.78, 2.58, 50.25], [-10.13, 1.94, 49.71], [-7.89, 3.88, 47.7], [-8.45, -6.79, 47.7], [-7.34, 0.97, 47.7], [-10.13, 1.94, 45.7], [-9.01, 5.17, 45.11], [-6.77, 2.6, 44.5], [-7.89, -5.21, 42.5], [-7.36, 5.46, 42.5], [-9.59, 3.54, 42.51], [-6.79, 2.53, 40.43], [-5.66, 5.71, 40.02], [-9.03, 5.11, 39.51], [-2.32, 10.99, 52.79], [-2.86, 0.32, 52.79], [-0.63, 2.24, 52.79], [-3.43, 3.23, 50.85], [-1.18, 0.64, 50.25], [-4.54, 0.0, 49.71], [-2.3, 1.94, 47.7], [-5.1, 2.91, 47.7], [-1.74, -0.97, 47.7], [-4.54, -0.0, 45.7], [-3.42, 3.23, 45.11], [-1.17, 0.64, 44.51], [-4.54, 4.48, 42.57], [-1.73, 3.52, 42.57], [-3.98, 1.58, 42.55], [-1.22, 0.59, 40.39], [-9.0, -3.9, 40.01], [-3.4, 3.21, 39.68], [-1.2, 5.17, 52.79], [-3.98, 6.14, 52.79], [-1.75, 8.06, 52.79], [-4.55, 9.04, 50.85], [-2.3, 6.46, 50.25], [-5.66, 5.82, 49.71], [-3.42, 7.76, 47.7], [-3.98, -2.91, 47.7], [-2.86, 4.85, 47.7], [-5.66, 5.82, 45.7], [-4.54, 9.04, 45.11], [-2.3, 6.47, 44.5], [-3.43, -1.33, 42.52], [-2.89, 9.35, 42.55], [-5.12, 7.39, 42.57], [-2.31, 6.41, 40.43], [-10.2, 1.9, 40.01], [-4.53, 8.89, 39.64]], "largest_force_eV_per_A": 0.071}, "notes_on_the_results": {"warnings": ["The Fermi level has reached r²SCAN's own conduction band, whose carriers hold it back, so the barriers are less sure. The edges are read just behind the relaxed atoms.", "A negative barrier's size isn't reliable, since the edges were corrected after the charge had settled, and the k-mesh misses the band's extremum. It means that there is little or no barrier, and that the other is about the gap."]}, "run_times": ["structure search with the learned potential PET-MAD and D3 (177 atoms): 192 s on 16 vCPUs (Intel Xeon).", "r²SCAN+rVV10 potentials and edges of a bulk crystal in our DFT code (5 atoms): 5 s on 16 vCPUs (AMD EPYC).", "HSE06 band edges of a bulk crystal in our DFT code (5 atoms): 9 s on 16 vCPUs (AMD EPYC).", "r²SCAN+rVV10 relaxation of a slab in our DFT code, 5 runs (72 to 177 atoms): 135 to 2,864 s each on 16 vCPUs (Intel Xeon).", "r²SCAN+rVV10 single point of a slab in our DFT code, 3 runs (105 to 177 atoms): 334 to 1,210 s each on 60 vCPUs (Intel Xeon).", "r²SCAN+rVV10 single point of a slab in our DFT code, 2 runs (72 atoms): 146 to 393 s each on 16 vCPUs (Intel Xeon)."]}